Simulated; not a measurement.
{"material": "R-3m MgAl₂Se₄(0001) on Imma Ca₃GeO(110)", "family": "junctions of semiconductors and insulators", "design": {"substrate": "Ca3GeO", "film": "MgAl2Se4", "fit": 1}, "method": "One abrupt interface between two stoichiometric slabs in vacuum, at 0 K, with the film strained to the substrate. Indices are on the axes of each space group's standard setting. Each crystal was relaxed beforehand in r²SCAN+rVV10 in VASP. The learned potential PET-MAD ranked its faces and endings, and with D3 chose the arrangement, and but for magnetic metals and some other magnets set the film's thinning and inner displacements and each slab's far face, which DFT holds as they are. r²SCAN+rVV10 in our DFT code (PAW, 480 eV, dipole correction) relaxed up to 6 Å on each side of the interface, and the same atoms of each slab alone, for up to three pairs of endings. The values are those of the pair with the highest work of separation less the cost of its two cuts, which is the potential's less what the bare slabs gain in DFT. Band edges are those of the unstrained bulk crystals in HSE06, plus any spin–orbit shift from r²SCAN in VASP, lined up by the atoms' potentials in each slab's middle, and followed to the interface along any field there.", "check_against_measurements": {"summary": "The valence offsets were compared with published measurements on 103 pairs, whatever face was measured, and the conduction offsets on 40, many of them derived from measured gaps. They were 0.91 and 0.93 eV off (root mean square). Half of the valence offsets were within 0.38 eV, but 19 missed by over 1 eV, and the worst by 3.9 eV. Sorted afterwards, those with a face that is said to be made neutral by a partly filled plane, or with a warning of a field, did no better than predicting no change, and those with a gap of over 6 eV were about 1.2 eV off. The work and the dipole are unchecked. About a fifth of the library was added after this comparison: most of its magnets, ordered alloys and semimetals, every crystal of over 24 atoms, and those with Pr, Nd or a noble gas.", "properties": {"valence offset": {"bar": "missed, with a mean error in a change of 0.92 eV, against a bar of 0.35 and 1.76 for predicting no change", "least_change_taken_as_resolved": "0.95 eV"}, "conduction offset": {"bar": "missed, with a mean error in a change of 0.70 eV, against a bar of 0.35 and 1.42 for predicting no change", "least_change_taken_as_resolved": "0.95 eV"}}}, "known_limit": "Our DFT code often warns that a k-mesh, which is shifted off Γ, lacks the crystal's symmetry. For 107 bulk crystals with that warning, the HSE06 gaps were within 0.1 eV of VASP's. Its effect on the slabs is untested.", "warnings": ["Nothing tests how far the two crystals would react in time, or whether this interface could be grown. Other faces, endings or oxygen contents can give very different values."], "caution": "Some of these results are doubtful; see the notes after them.", "substrate": {"formula": "Ca3GeO", "space_group": "Imma", "lattice_lengths_A": [6.639, 9.387, 6.67], "face": "(110)", "cells_in_the_ending": 2, "outer_planes_before_relaxing": "O, Ca₆Ge₂ at 1.4 Å, O₂ at 2.7 Å", "on_the_relaxed_bare_face": "each element's outermost atom lies at a depth of 0.0 Å for O, 0.7 Å for Ca and 1.1 Å for Ge", "hse06_gap_eV": 0.61, "r2scan_rvv10_gap_without_spin_orbit_coupling_eV": 0.4, "spin_orbit_coupling_included": true, "bare_ionisation_energy_eV": 3.4, "bare_electron_affinity_eV": 2.79}, "film": {"formula": "MgAl2Se4", "space_group": "R-3m", "lattice_lengths_A": [3.874, 3.874, 38.571], "face": "(0001)", "cells_in_the_ending": 1, "outer_planes_before_relaxing": "Se, Al at 1.1 Å", "on_the_relaxed_bare_face": "each element's outermost atom lies at a depth of 0.0 Å for Se, 1.1 Å for Al and 4.8 Å for Mg", "note": "The lattice lengths are the unstrained crystal's, and the bare levels the strained film's.", "hse06_gap_eV": 1.96, "r2scan_rvv10_gap_without_spin_orbit_coupling_eV": 1.75, "spin_orbit_coupling_included": true, "bare_ionisation_energy_eV": 5.35, "bare_electron_affinity_eV": 3.39}, "fit": "6 cells of MgAl₂Se₄(0001) on 2 of Ca₃GeO(110), with [10-10] along [001], in 76.7 Å² and 174 atoms; the film is strained by −0.6% and −1.1% in the plane and +0.8% along its normal", "values": {"valence_offset_eV": -1.86, "conduction_offset_eV": -0.51, "work_of_separation_J_per_m2": 0.49, "shortest_distance_across_A": 1.82, "interface_dipole_eV": 0.09, "alignment": "staggered (type II), with the lower conduction edge in MgAl₂Se₄ and the higher valence edge in Ca₃GeO"}, "standard_errors": {"valence_offset_eV": 0.2, "conduction_offset_eV": 0.2, "interface_dipole_eV": 0.2}, "definitions": {"valence_offset_eV": "The film's valence edge less the substrate's.", "conduction_offset_eV": "The film's conduction edge less the substrate's.", "work_of_separation_J_per_m2": "The energy to part the interface into two relaxed slabs, with the film still strained.", "shortest_distance_across_A": "The shortest distance between an atom of the substrate and one of the film.", "interface_dipole_eV": "How far joining raises the film's levels against the substrate's, from where a common vacuum level puts them.", "standard_errors": "Rough allowances for tied endings, a field in a slab, charge in r²SCAN's bands or a semimetal's gap on the k-mesh. They aren't statistical, and leave out the method's own error."}, "search": ["the learned potential PET-MAD, with D3's dispersion, relaxed 32 placings of 2 pairs of endings, and has a work of separation of 0.61 J/m² for this one", "Ca₃GeO(110) is made neutral by a partly filled outer plane, and ends, before relaxing and in 2 cells of its face, in O, Ca₆Ge₂ at 1.4 Å, O₂ at 2.7 Å", "MgAl₂Se₄ ends, before relaxing and in one cell of its face, in Se, Al at 1.1 Å"], "other_endings": ["in the same DFT with Ca₃GeO ending in Ca₃Ge, O₂ at 1.4 Å, Ca₆Ge₂ at 2.7 Å, which ranks 0.14 J/m² behind: valence offset −2.34 eV, conduction offset −0.99 eV, dipole +0.36 eV and work of separation 0.28 J/m², with a bare ionisation energy of 2.65 eV for Ca₃GeO and Se–Ca nearest across (its joined cell's furthest atom, of Ca, moved 2.08 Å; less sure, for charge in r²SCAN's own bands and a rearranged joined cell)"], "bonding": "shortest distance across 1.82 Å (Al–O, the film's atom first); contacts within 1.17 times their covalent radii and 0.7 Å of both atoms' shortest: Al–O 1.3 per nm² at 1.82 Å, Se–Ca 7.8 per nm² at 2.96–3.18 Å", "structure": {"cell_A": [[-3.347, 5.77, 0.0], [-9.945, -5.77, 0.0], [0.0, 0.0, 61.44]], "symbols": "O Ca Ca Ca Ge Ca Ge Ca Ca O O Ca Ca Ca Ge Ca Ge Ca Ca O O Ca Ca Ca Ge Ca Ge Ca Ca O O Ca Ca Ca Ge Ca Ge Ca Ca O O Ca Ca Ca Ge Ca Ge Ca Ca O O Ca Ca Ca Ge Ca Ge Ca Ca O O Ca Ca Ca Ge Ca Ge Ca Ca O O Ca Ca Ca Ge Ca Ge Ca Ca O O Ca Ca Ca Ge Ca Ge Ca Ca O Se Al Se Mg Se Al Se Se Al Se Mg Se Al Se Se Al Se Mg Se Al Se Se Al Se Mg Se Al Se Se Al Se Mg Se Al Se Se Al Se Mg Se Al Se Se Al Se Mg Se Al Se Se Al Se Mg Se Al Se Se Al Se Mg Se Al Se Se Al Se Mg Se Al Se Se Al Se Mg Se Al Se Se Al Se Mg Se Al Se", "substrate_atoms": 90, "positions_from_the_learned_potential_A": [[-3.31, 5.61, 6.68], [-1.78, 0.26, 7.59], [-8.48, 0.92, 7.7], [-8.61, -4.56, 7.62], [-6.91, 3.68, 7.83], [-5.13, 1.26, 7.79], [-9.69, -1.8, 7.86], [-2.65, 3.78, 7.42], [-6.56, -1.84, 7.96], [-6.66, -3.85, 9.02], [-3.29, 1.86, 8.88], [-3.53, -0.04, 10.34], [-10.18, -0.08, 10.29], [-8.19, 2.64, 10.46], [-3.36, 5.76, 10.44], [-11.45, -3.15, 10.3], [-6.63, 0.03, 10.4], [-4.83, 3.11, 10.4], [-8.21, -2.82, 10.51], [-3.32, -1.91, 11.77], [-9.97, -1.92, 11.77], [-5.12, -1.04, 12.97], [-11.77, -1.04, 12.97], [-1.8, -0.71, 13.09], [-6.63, -3.84, 13.09], [-8.44, -0.71, 13.09], [-3.33, 1.93, 13.09], [-6.51, 2.01, 13.21], [-9.8, -3.76, 13.21], [-9.94, -5.77, 14.44], [-6.64, 0.0, 14.44], [-6.78, -2.01, 15.68], [-3.48, 3.76, 15.68], [-11.49, 0.72, 15.8], [-6.65, 3.84, 15.8], [-4.84, 0.72, 15.8], [-9.95, -1.93, 15.8], [-8.16, 1.05, 15.92], [-1.52, 1.05, 15.92], [-6.63, -3.84, 17.16], [-3.33, 1.92, 17.16], [-8.44, -2.97, 18.39], [-5.14, 2.8, 18.39], [-5.11, -2.64, 18.51], [-9.95, -5.76, 18.51], [-11.76, -2.64, 18.51], [-6.65, 0.01, 18.51], [-9.82, 0.09, 18.63], [-3.18, 0.09, 18.63], [-3.31, -1.92, 19.87], [-9.96, -1.92, 19.87], [-10.1, -3.93, 21.1], [-6.8, 1.84, 21.1], [-4.86, 4.56, 21.22], [-9.97, 1.92, 21.22], [-8.16, -1.21, 21.22], [-3.32, 1.92, 21.22], [-11.48, -0.88, 21.34], [-4.83, -0.88, 21.34], [-9.94, -5.77, 22.58], [-6.64, 0.0, 22.58], [-1.81, 0.88, 23.81], [-8.46, 0.88, 23.81], [-8.43, -4.56, 23.93], [-3.32, -1.91, 23.93], [-5.13, 1.21, 23.93], [-9.96, -1.91, 23.93], [-3.19, 3.93, 24.05], [-6.49, -1.84, 24.05], [-6.64, -3.83, 25.22], [-3.34, 1.94, 25.22], [-3.56, -0.02, 26.6], [-10.19, 0.01, 26.57], [-8.18, 2.61, 26.68], [-0.01, -0.0, 26.65], [-1.54, 2.64, 26.59], [-6.63, 0.01, 26.61], [-4.85, 3.05, 26.7], [-8.14, -2.66, 26.67], [-6.66, 3.8, 28.15], [-9.95, -1.9, 28.07], [-5.28, -1.38, 29.4], [-11.76, -1.19, 29.22], [-1.91, -0.67, 29.32], [-10.08, 1.86, 28.99], [-8.41, -0.55, 29.36], [-3.2, 1.95, 29.02], [-6.17, 1.8, 29.43], [-9.65, -3.79, 29.27], [-6.62, -0.04, 30.68], [-11.07, -0.05, 54.76], [-9.97, 1.87, 53.69], [-9.98, 1.89, 51.4], [-11.08, -0.03, 49.96], [-8.85, -3.88, 48.52], [-8.86, -0.03, 46.23], [-11.08, -0.02, 45.16], [-8.84, -3.88, 41.8], [-11.08, -0.03, 40.73], [-11.08, -0.03, 38.44], [-8.86, -0.03, 37.0], [-10.0, 1.88, 35.56], [-9.98, 1.84, 33.29], [-9.14, -0.13, 32.21], [-4.44, 3.8, 54.76], [-3.34, 5.72, 53.69], [-3.35, 5.74, 51.4], [-4.45, 3.82, 49.96], [-2.22, -0.03, 48.52], [-2.23, 3.82, 46.23], [-4.45, 3.82, 45.16], [-2.21, -0.03, 41.8], [-4.45, 3.82, 40.73], [-4.45, 3.82, 38.44], [-2.23, 3.82, 37.0], [-3.35, 5.73, 35.59], [-3.36, 5.76, 33.34], [-12.18, -1.9, 32.25], [-1.11, 1.87, 54.76], [-9.95, -1.97, 53.69], [-9.97, -1.95, 51.4], [-1.12, 1.89, 49.96], [-2.23, 3.81, 48.52], [-8.85, -3.87, 46.23], [-1.12, 1.9, 45.16], [-2.23, 3.81, 41.8], [-1.11, 1.89, 40.73], [-1.12, 1.9, 38.44], [-8.85, -3.88, 37.0], [-9.97, -1.97, 35.65], [-10.01, -1.97, 33.41], [-8.92, -3.85, 32.27], [-7.75, 1.87, 54.76], [-6.65, 3.8, 53.69], [-6.67, 3.82, 51.4], [-7.76, 1.89, 49.96], [-5.53, -1.96, 48.52], [-5.55, 1.9, 46.23], [-7.77, 1.9, 45.16], [-5.53, -1.96, 41.8], [-7.76, 1.89, 40.73], [-7.77, 1.9, 38.44], [-5.55, 1.89, 37.0], [-6.65, 3.82, 35.68], [-6.64, 3.83, 33.45], [-5.43, 2.16, 32.25], [-4.42, -0.05, 54.76], [-3.32, 1.87, 53.69], [-3.34, 1.89, 51.4], [-4.43, -0.03, 49.96], [-5.55, 1.89, 48.52], [-2.22, -0.03, 46.23], [-4.43, -0.02, 45.16], [-5.54, 1.89, 41.8], [-4.43, -0.03, 40.73], [-4.44, -0.03, 38.44], [-2.22, -0.03, 37.0], [-3.31, 1.9, 35.55], [-3.32, 1.94, 33.29], [-2.23, -0.02, 32.29], [-7.74, -1.97, 54.76], [-6.64, -0.05, 53.69], [-6.65, -0.03, 51.4], [-7.75, -1.95, 49.96], [-8.86, -0.03, 48.52], [-5.53, -1.95, 46.23], [-7.75, -1.95, 45.16], [-8.86, -0.03, 41.8], [-7.74, -1.95, 40.73], [-7.75, -1.95, 38.44], [-5.53, -1.95, 37.0], [-6.64, -0.03, 35.05], [-6.63, -0.05, 32.53], [-5.33, -2.21, 32.24]], "relaxed_positions_A": [[-3.31, 5.61, 6.68], [-1.78, 0.26, 7.59], [-8.48, 0.92, 7.7], [-8.61, -4.56, 7.62], [-6.91, 3.68, 7.83], [-5.13, 1.26, 7.79], [-9.69, -1.8, 7.86], [-2.65, 3.78, 7.42], [-6.56, -1.84, 7.96], [-6.66, -3.85, 9.02], [-3.29, 1.86, 8.88], [-3.53, -0.04, 10.34], [-10.18, -0.08, 10.29], [-8.19, 2.64, 10.46], [-3.36, 5.76, 10.44], [-11.45, -3.15, 10.3], [-6.63, 0.03, 10.4], [-4.83, 3.11, 10.4], [-8.21, -2.82, 10.51], [-3.32, -1.91, 11.77], [-9.97, -1.92, 11.77], [-5.12, -1.04, 12.97], [-11.77, -1.04, 12.97], [-1.8, -0.71, 13.09], [-6.63, -3.84, 13.09], [-8.44, -0.71, 13.09], [-3.33, 1.93, 13.09], [-6.51, 2.01, 13.21], [-9.8, -3.76, 13.21], [-9.94, -5.77, 14.44], [-6.64, 0.0, 14.44], [-6.78, -2.01, 15.68], [-3.48, 3.76, 15.68], [-11.49, 0.72, 15.8], [-6.65, 3.84, 15.8], [-4.84, 0.72, 15.8], [-9.95, -1.93, 15.8], [-8.16, 1.05, 15.92], [-1.52, 1.05, 15.92], [-6.63, -3.84, 17.16], [-3.33, 1.92, 17.16], [-8.44, -2.97, 18.39], [-5.14, 2.8, 18.39], [-5.11, -2.64, 18.51], [-9.95, -5.76, 18.51], [-11.76, -2.64, 18.51], [-6.65, 0.01, 18.51], [-9.82, 0.09, 18.63], [-3.18, 0.09, 18.63], [-3.31, -1.92, 19.87], [-9.96, -1.92, 19.87], [-10.1, -3.93, 21.1], [-6.8, 1.84, 21.1], [-4.86, 4.56, 21.22], [-9.97, 1.92, 21.22], [-8.16, -1.21, 21.22], [-3.32, 1.92, 21.22], [-11.48, -0.88, 21.34], [-4.83, -0.88, 21.34], [-9.94, -5.77, 22.58], [-6.64, 0.0, 22.58], [-1.81, 0.88, 23.81], [-8.46, 0.88, 23.81], [-8.43, -4.56, 23.93], [-3.32, -1.91, 23.93], [-5.13, 1.21, 23.93], [-9.96, -1.91, 23.93], [-3.19, 3.93, 24.05], [-6.49, -1.84, 24.05], [-6.64, -3.83, 25.23], [-3.34, 1.93, 25.24], [-3.56, -0.04, 26.59], [-10.18, -0.01, 26.56], [-8.18, 2.61, 26.68], [-0.02, -0.02, 26.71], [-1.53, 2.64, 26.58], [-6.62, 0.0, 26.67], [-4.86, 3.04, 26.71], [-8.14, -2.66, 26.67], [-6.67, 3.79, 28.17], [-9.94, -1.9, 28.07], [-5.31, -1.42, 29.4], [-11.78, -1.22, 29.21], [-1.93, -0.64, 29.31], [-10.1, 1.84, 29.01], [-8.42, -0.52, 29.36], [-3.19, 1.95, 29.04], [-6.13, 1.78, 29.43], [-9.63, -3.8, 29.27], [-6.62, -0.05, 30.7], [-11.06, -0.06, 54.79], [-9.97, 1.87, 53.72], [-9.98, 1.89, 51.44], [-11.08, -0.04, 49.99], [-8.84, -3.89, 48.55], [-8.86, -0.04, 46.26], [-11.08, -0.03, 45.19], [-8.84, -3.89, 41.83], [-11.07, -0.04, 40.76], [-11.08, -0.04, 38.47], [-8.86, -0.04, 37.03], [-10.0, 1.87, 35.59], [-9.98, 1.84, 33.31], [-9.13, -0.14, 32.24], [-4.43, 3.79, 54.79], [-3.34, 5.71, 53.72], [-3.35, 5.73, 51.44], [-4.45, 3.81, 49.99], [-2.21, -0.04, 48.55], [-2.23, 3.81, 46.26], [-4.45, 3.81, 45.19], [-2.21, -0.04, 41.83], [-4.44, 3.81, 40.76], [-4.45, 3.81, 38.47], [-2.23, 3.81, 37.03], [-3.35, 5.72, 35.64], [-3.37, 5.75, 33.38], [-12.17, -1.89, 32.29], [-1.1, 1.86, 54.79], [-9.95, -1.98, 53.72], [-9.96, -1.96, 51.44], [-1.12, 1.89, 49.99], [-2.23, 3.81, 48.55], [-8.85, -3.88, 46.26], [-1.12, 1.89, 45.19], [-2.23, 3.81, 41.83], [-1.11, 1.88, 40.76], [-1.12, 1.89, 38.47], [-8.85, -3.88, 37.03], [-9.97, -1.98, 35.69], [-10.02, -1.97, 33.44], [-8.93, -3.85, 32.31], [-7.75, 1.86, 54.79], [-6.65, 3.79, 53.72], [-6.66, 3.81, 51.44], [-7.76, 1.89, 49.99], [-5.53, -1.96, 48.55], [-5.55, 1.89, 46.26], [-7.76, 1.89, 45.19], [-5.53, -1.96, 41.83], [-7.76, 1.88, 40.76], [-7.77, 1.89, 38.47], [-5.55, 1.89, 37.03], [-6.65, 3.82, 35.73], [-6.64, 3.81, 33.49], [-5.44, 2.15, 32.28], [-4.42, -0.06, 54.79], [-3.32, 1.87, 53.72], [-3.33, 1.89, 51.44], [-4.43, -0.04, 49.99], [-5.55, 1.88, 48.55], [-2.22, -0.04, 46.26], [-4.43, -0.03, 45.19], [-5.54, 1.88, 41.83], [-4.43, -0.04, 40.76], [-4.43, -0.04, 38.47], [-2.22, -0.04, 37.03], [-3.3, 1.89, 35.57], [-3.31, 1.94, 33.3], [-2.23, -0.03, 32.33], [-7.73, -1.98, 54.79], [-6.64, -0.06, 53.72], [-6.65, -0.04, 51.44], [-7.75, -1.96, 49.99], [-8.86, -0.04, 48.55], [-5.53, -1.96, 46.26], [-7.75, -1.96, 45.19], [-8.86, -0.04, 41.83], [-7.74, -1.96, 40.76], [-7.75, -1.96, 38.47], [-5.53, -1.96, 37.03], [-6.64, -0.04, 35.12], [-6.63, -0.05, 32.52], [-5.33, -2.21, 32.28]], "largest_force_eV_per_A": 0.015}, "notes_on_the_results": {"warnings": ["Ca₃GeO's bare levels, and so the dipole, are those of its partly filled plane, and may be far from a real surface's. So may the line-up, where the crystals hardly bond.", "In r²SCAN's narrower gaps the two crystals' bands overlap, so charge that passes between them may make the offsets too small."]}, "run_times": ["structure search with the learned potential PET-MAD and D3 (174 atoms): 411 s on 16 vCPUs (AMD EPYC).", "r²SCAN+rVV10 potentials and edges of a bulk crystal in our DFT code, 2 runs (7 to 10 atoms): 10 to 11 s each on 16 vCPUs (AMD EPYC).", "HSE06 band edges of a bulk crystal in our DFT code, 2 runs (7 to 10 atoms): 8 to 10 s each on 16 vCPUs (AMD EPYC).", "r²SCAN+rVV10 relaxation of a slab in our DFT code, 5 runs (84 to 174 atoms): 77 to 2,419 s each on 16 vCPUs (AMD EPYC, Intel Xeon).", "r²SCAN+rVV10 single point of a slab in our DFT code, 5 runs (84 to 174 atoms): 60 to 1,197 s each on 16 vCPUs (AMD EPYC, Intel Xeon)."]}